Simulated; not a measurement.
{"film": "amorphous In–Zn oxide (In:Zn = 1:5)", "defect": "one H in an oxygen vacancy", "series": "Single H atoms in oxygen vacancies in amorphous In–Zn oxide (In:Zn = 1:5), from site to site", "method": "Plane-wave PAW DFT in our DFT code, at the one k-point (¼, ¼, ¼) and at the film's own fixed lattice. r²SCAN found the structures, with the middle of a smooth cutoff at 330 eV in the searches and then at 540 eV. HSE06, DD-PBE0 and HISS are single points at those structures, at 510 eV. DD-PBE0 has 1/ε∞ = 0.253 of exact exchange, by the film's calculated ε∞, and HISS is a double range-separated hybrid. An even number of electrons was relaxed without spin, and then tested for a lower magnetic state in r²SCAN, but in the hybrids only at saddles with a narrow gap. \"HSE06, relaxed\" is no single point, but has each structure converged again in HSE06. At each charge DFT relaxed starting structures about the site, and for a full shell that stayed there a learned potential proposed more. The lowest form at the site was taken, which needn't be the lowest in the cell. Where hops were searched, it then settled, step by step, into any lower minimum that it reaches with its electrons kept, either over less than 0.2 eV or, if that minimum is no hop away, by a way no higher than its lowest hop. Values are for the settled form unless they say otherwise. Only forms with the H on metal were searched, and a hydroxyl beside trapped electrons may lie lower. Further electrons count as the defect's if a metal within 4.2 Å of the H has a good share of them, so their trap may be a new bond beside it. Some starts at −1 moved metals or an O by 1 to 3 Å to make room for one, and how fast such a form arises is unknown. The learned potential followed up only the first round of those starts, and only where that gave a new or lower form. A hop moves an O or H by over 1.5 Å to another site, or changes what an H is bonded to. It keeps any trapped electrons at every minimum and saddle on its way, and in r²SCAN has a barrier back of at least 0.15 eV. Its barrier is r²SCAN's highest saddle over the start, with no zero-point energy or correction for images. Where it has several, those within 0.1 eV of that one were tested too, and some lower ones, as where its prefactor is large. Its rate adds the waiting time over any of them that lengthens the wait by a quarter or more in some method. An untested one may still be the slowest. A rate is along that one way, and counts no time in any minimum but the start. A hop's end may fall further. A single hop may be undone, so these aren't the activation energies of diffusion. Climbing-image nudged elastic bands (NEBs) ran towards the likeliest neighbouring minima. A saddle was sought at each hump, and any that converged was relaxed down both sides, until saddles, or NEBs with no hump, joined the two ends, or a few rounds had run. The lowest hops found are given, with each sort of end in turn. Rates are from harmonic transition-state theory with quantum modes and no thermal expansion, times Skodje and Truhlar's tunnelling factor for a parabolic barrier. A prefactor is one saddle's rate divided by exp(−barrier/kT), so it includes the zero-point energy, which the barrier leaves out. Every method's rate has r²SCAN's prefactor, in which any other mode within 15 cm⁻¹ of zero counts as 15. The modes are the whole cell's, at the lower cutoff. Structures and charges are r²SCAN's. In, Ga and Zn count as bonded to O within 2.65, 2.35 and 2.5 Å, and to H within 2.45, 2.2 and 2.25. A bond to O is broken or made if it passes that by 0.15 Å on both sides. Coordinates are in Å from the O, the vacant site, the H or the middle of two H.", "film's_making": "The film is modelled by 6 cubic, periodic and stoichiometric cells of 150 atoms, with no surface and no hydrogen of their own. A learned potential cooled each from a melt, at 30 K/ps from 1,900 to 700 K, at no pressure. Most compositions were cooled more slowly, but those like this one then tend to crystallise. 2 more of this film's cells were dropped for beginning to crystallise. r²SCAN relaxed the cells to zero pressure, though a cube keeps a shear stress of about 1 GPa, and aged them: it put a vacancy (neutral, and +2) or a proton at each O, or a hydride beside each metal atom, relaxed, undid that and relaxed again, and kept any form that was over 0.04 eV lower with no O–O or metal–metal bond. A wider search can still find lower ones. A sputtered or ALD film isn't made so, and its structure may differ.", "known_errors": "At 34 sites r²SCAN's search was repeated with twice the effort and another seed. Of their 50 lowest barriers, 37 stayed within 0.05 eV. The rest moved by a median of 24%, and three several-fold, mostly as the defect began in another form. At the full cutoff and with opposite finite differences, 12 hops' r²SCAN prefactors moved by 0.08 of a decade (root mean square; 20%), but the harmonic approximation itself wasn't tested. Converged again in cells eight times as large, in r²SCAN at the lower cutoff, 61 barriers moved by 0.10 eV (root mean square; 12% of their mean), and most where the defect rearranges the film widely. Nine more had saddles whose filled level lay over r²SCAN's conduction edge or within 0.3 eV of it, and at least four of those ionised. Even with their electrons kept at the defect, the nine fell by 25% on average (17% in HSE06 at those structures), and two by over 75%. At the same structures, 31 r²SCAN barriers differed in VASP by 0.05 eV (root mean square; 6%). Against the RPA at the same structures, 36 barriers of defects with H were on average 12% lower in r²SCAN, and 7 to 8% in HSE06 and DD-PBE0, while HISS's scattered by 12%. For 24 of bare vacancies, the root mean square difference was 5% in HSE06 and DD-PBE0, 10% in r²SCAN and 14% in HISS.", "lab_check": "We found no measured barrier or rate that is known to be this defect's, so these values are unchecked. Models of films' anneals and transistors' drift that were built on like calculations have missed their tests against measurements.", "cell": {"atoms": "In12 Zn60 O78", "side_Å": 12.31, "film's_density_g/cm³": 5.92}, "site": "cell 1, site 131 (Zn4), an O that was chosen at random, apart from its cell's others, but its defect then led to a lower form of the cell, in which it needn't be a typical one", "charges": [{"charge": "+1", "start": {"vacant_O_site_in_the_perfect_film": {"its_metals_(and_how_many_O_each_has)": "Zn at 1.93 Å (4 O), Zn at 1.94 Å (4 O), Zn at 1.97 Å (4 O), Zn at 2.13 Å (4 O)", "Bader_charge_e": -1.27, "electron's_potential_energy_over_the_mean_at_O_eV": -0.43}, "hydrogen_is": "H on metal", "hydrogen": [{"nearest_O_Å": 2.423, "its_metals": "Zn at 1.62 Å (3 O), Zn at 1.71 Å (3 O)", "Bader_charge_e": -0.42}]}, "search": "36 relaxations at neighbouring places, 28 NEBs and 34 saddles", "hops": [{"hop": "from H on metal to a hydroxyl", "saddles_on_the_way": 1, "H_moves_Å": [2.26], "film's_change": {"furthest_move": "Zn by 0.63 Å", "move_over_0.5_Å": "1 Zn", "bonds_broken": "1 Zn–O"}, "saddle": {"its_unstable_mode_moves_most": "H", "hydrogen": [{"nearest_O_Å": 1.541, "its_metals": "Zn at 1.69 Å (2 O), Zn at 1.75 Å (3 O)", "Bader_charge_e": -0.08}], "atoms_within_3.5_Å_of_the_moving_H_xyz": "H 0.00 0.00 0.00; O -0.86 -1.25 0.29; Zn 1.40 -0.50 -0.79; Zn 0.49 1.58 0.58; Zn -2.61 -0.43 0.17; Zn -0.56 -1.49 2.26; Zn -0.35 -2.61 -1.01; O -1.33 2.24 1.18; O 0.77 -1.56 -2.33; O 1.27 1.66 2.44; O 2.82 -1.53 -0.08; O 1.36 -1.70 2.42; O 1.31 3.18 -0.23; O -3.17 1.04 -0.97", "imaginary_wavenumber_cm⁻¹": 893}, "end": {"hydrogen_is": "a hydroxyl", "hydrogen": [{"nearest_O_Å": 0.983, "next_O_Å": 2.91, "between_those_O_Å": 3.16, "nearest_O's_metals": "Zn at 2.01 Å (4 O), Zn at 2.04 Å (4 O), Zn at 2.14 Å (4 O)", "Bader_charge_e": 0.5}], "trapped_electrons": {"of_the_highest_filled_level": "Zn with 2 O has 17% (and gains 0.67 e), Zn with 3 O has 12% (and gains 0.40 e)", "closest_of_those_metals": "Zn–Zn at 2.57 Å, against 2.97 in the perfect film"}}, "end_over_the_start_eV": {"r²SCAN": 0.03, "HSE06": 0.0, "DD-PBE0": 0.0, "HISS": 0.14, "HSE06, relaxed": 0.0}, "barrier_eV": {"r²SCAN": 0.91, "HSE06": 1.02, "DD-PBE0": 1.03, "HISS": 1.18, "HSE06, relaxed": 1.01}, "barrier's_range_across_methods": {"eV": 0.27, "percent_of_their_mean": 26}, "zero-point_change_eV": -0.05, "rates": {"100 °C": {"prefactor_THz": 31.0, "log10_of_the_rate_per_second": {"r²SCAN": 1.1, "HSE06": -0.2, "DD-PBE0": -0.4, "HISS": -2.5, "HSE06, relaxed": -0.2}, "range_in_decades": 3.6, "H's_rate_over_D's": 2.3}, "250 °C": {"prefactor_THz": 18.0, "log10_of_the_rate_per_second": {"r²SCAN": 4.4, "HSE06": 3.5, "DD-PBE0": 3.4, "HISS": 1.9, "HSE06, relaxed": 3.5}, "range_in_decades": 2.6, "H's_rate_over_D's": 1.8}, "400 °C": {"prefactor_THz": 14.0, "log10_of_the_rate_per_second": {"r²SCAN": 6.3, "HSE06": 5.5, "DD-PBE0": 5.5, "HISS": 4.3, "HSE06, relaxed": 5.6}, "range_in_decades": 2.0, "H's_rate_over_D's": 1.6}}}, {"hop": "from H on metal to a hydroxyl", "saddles_on_the_way": 1, "H_moves_Å": [2.7], "film's_change": {"furthest_move": "O by 0.61 Å", "move_over_0.5_Å": "1 O", "bonds_broken": "1 In–O"}, "saddle": {"its_unstable_mode_moves_most": "H", "hydrogen": [{"nearest_O_Å": 1.516, "its_metals": "Zn at 1.76 Å (3 O), Zn at 1.82 Å (3 O)", "Bader_charge_e": -0.05}], "atoms_within_3.5_Å_of_the_moving_H_xyz": "H 0.00 0.00 0.00; O -0.66 0.54 -1.25; Zn 0.75 -1.52 0.49; Zn 0.18 0.61 1.71; Zn 0.13 -0.87 -2.35; O 1.01 2.23 0.87; Zn 0.12 2.48 -0.83; Zn -2.37 1.25 -0.73; O -1.08 -2.24 1.35; O 0.37 -2.59 -1.23; O -1.67 1.27 2.27; Zn 2.77 1.36 0.63; Zn -2.82 -1.41 1.23", "imaginary_wavenumber_cm⁻¹": 993}, "end": {"hydrogen_is": "a hydroxyl", "hydrogen": [{"nearest_O_Å": 0.978, "next_O_Å": 1.84, "between_those_O_Å": 2.71, "nearest_O's_metals": "Zn at 1.97 Å (4 O), Zn at 2.00 Å (4 O), Zn at 2.41 Å (5 O)", "Bader_charge_e": 0.58}], "trapped_electrons": {"of_the_highest_filled_level": "Zn with 3 O has 18% (and gains 0.53 e), Zn with 3 O has 14% (and gains 0.40 e), Zn with 4 O has 6% (and gains 0.10 e)", "closest_of_those_metals": "Zn–Zn at 2.48 Å, against 2.97 in the perfect film"}}, "end_over_the_start_eV": {"r²SCAN": 0.06, "HSE06": -0.03, "DD-PBE0": -0.01, "HISS": 0.11, "HSE06, relaxed": -0.04}, "barrier_eV": {"r²SCAN": 1.28, "HSE06": 1.32, "DD-PBE0": 1.34, "HISS": 1.49, "HSE06, relaxed": 1.32}, "barrier's_range_across_methods": {"eV": 0.21, "percent_of_their_mean": 16}, "zero-point_change_eV": -0.05, "rates": {"100 °C": {"prefactor_THz": 200.0, "log10_of_the_rate_per_second": {"r²SCAN": -2.9, "HSE06": -3.6, "DD-PBE0": -3.7, "HISS": -5.8, "HSE06, relaxed": -3.5}, "range_in_decades": 2.9, "H's_rate_over_D's": 2.7}, "250 °C": {"prefactor_THz": 110.0, "log10_of_the_rate_per_second": {"r²SCAN": 1.7, "HSE06": 1.3, "DD-PBE0": 1.2, "HISS": -0.3, "HSE06, relaxed": 1.4}, "range_in_decades": 2.0, "H's_rate_over_D's": 1.9}, "400 °C": {"prefactor_THz": 80.0, "log10_of_the_rate_per_second": {"r²SCAN": 4.4, "HSE06": 4.0, "DD-PBE0": 3.9, "HISS": 2.8, "HSE06, relaxed": 4.1}, "range_in_decades": 1.6, "H's_rate_over_D's": 1.7}}}, {"hop": "from H on metal to a hydroxyl", "saddles_on_the_way": 1, "H_moves_Å": [2.26], "film's_change": {"furthest_move": "Zn by 0.92 Å", "move_over_0.5_Å": "2 Zn", "bonds_broken": "2 Zn–O", "bonds_made": "1 Zn–O"}, "saddle": {"its_unstable_mode_moves_most": "H", "hydrogen": [{"nearest_O_Å": 1.332, "next_O_Å": 3.2, "between_those_O_Å": 3.23, "nearest_O's_metals": "Zn at 1.99 Å (4 O), Zn at 2.04 Å (4 O), Zn at 2.13 Å (4 O), Zn at 2.25 Å (3 O)", "its_metals": "Zn at 1.74 Å (3 O), Zn at 2.12 Å (4 O), Zn at 2.13 Å (3 O)", "Bader_charge_e": 0.06}], "atoms_within_3.5_Å_of_the_moving_H_xyz": "H 0.00 0.00 0.00; O 0.17 1.28 0.32; Zn -0.80 -0.37 1.50; Zn 2.05 0.50 0.19; Zn 0.08 -2.13 -0.05; Zn -0.59 2.32 -1.19; O -2.50 0.47 1.94; O 0.07 -0.13 3.22; Zn -3.09 0.45 -1.28; Zn 0.32 2.95 1.64; O 2.70 1.60 -1.29; Zn 1.72 0.84 -2.83; O -2.49 2.25 -0.70; O 0.01 1.79 -2.93; Zn -0.75 -1.72 -2.88", "imaginary_wavenumber_cm⁻¹": 1428}, "end": {"hydrogen_is": "a hydroxyl", "hydrogen": [{"nearest_O_Å": 0.971, "next_O_Å": 2.11, "between_those_O_Å": 3.06, "nearest_O's_metals": "Zn at 1.99 Å (4 O), Zn at 2.00 Å (4 O), Zn at 2.20 Å (4 O)", "Bader_charge_e": 0.55}], "trapped_electrons": {"of_the_highest_filled_level": "Zn with 2 O has 19% (and gains 0.68 e), Zn with 4 O has 10% (and gains 0.17 e), Zn with 3 O has 10% (and gains 0.28 e)", "closest_of_those_metals": "Zn–Zn at 2.51 Å, against 2.97 in the perfect film"}}, "end_over_the_start_eV": {"r²SCAN": 0.45, "HSE06": 0.44, "DD-PBE0": 0.45, "HISS": 0.65, "HSE06, relaxed": 0.43}, "barrier_eV": {"r²SCAN": 1.45, "HSE06": 1.51, "DD-PBE0": 1.53, "HISS": 1.79, "HSE06, relaxed": 1.51}, "barrier's_range_across_methods": {"eV": 0.34, "percent_of_their_mean": 22}, "zero-point_change_eV": -0.09, "rates": {"100 °C": {"prefactor_THz": 2100.0, "log10_of_the_rate_per_second": {"r²SCAN": -4.2, "HSE06": -5.1, "DD-PBE0": -5.3, "HISS": -8.8, "HSE06, relaxed": -5.1}, "range_in_decades": 4.6, "H's_rate_over_D's": 6.2}, "250 °C": {"prefactor_THz": 420.0, "log10_of_the_rate_per_second": {"r²SCAN": 0.7, "HSE06": 0.0, "DD-PBE0": -0.1, "HISS": -2.6, "HSE06, relaxed": 0.1}, "range_in_decades": 3.3, "H's_rate_over_D's": 2.5}, "400 °C": {"prefactor_THz": 250.0, "log10_of_the_rate_per_second": {"r²SCAN": 3.6, "HSE06": 3.1, "DD-PBE0": 3.0, "HISS": 1.0, "HSE06, relaxed": 3.1}, "range_in_decades": 2.6, "H's_rate_over_D's": 1.9}}}]}], "note_on_the_runs": "A run of rough relaxations has up to four, with the time of all and the steps of the longest.", "run_times": ["rough r²SCAN relaxations of a search, in our DFT code, 33 runs (150 atoms): 321 to 1,504 s each on 4 vCPUs (AMD EPYC, Intel Xeon).", "rough r²SCAN bands, with their saddles and descents, in our DFT code, 73 runs (150 atoms): 117 to 3,206 s each on 8 vCPUs (AMD EPYC, Intel Xeon).", "rough r²SCAN bands, with their saddles and descents, in our DFT code, 26 runs (150 atoms): 383 to 4,232 s each on 4 vCPUs (AMD EPYC, Intel Xeon).", "r²SCAN saddle search and single point, in our DFT code, 3 runs (150 atoms): 154 to 396 s each on 8 vCPUs (AMD EPYC, Intel Xeon).", "single points in HSE06, DD-PBE0, HISS, with the search for lower states, in our DFT code, 6 runs (150 atoms): 41 to 102 s each on one H100.", "HSE06 saddle search and single point, in our DFT code, 3 runs (150 atoms): 24 to 25 s each on one H100.", "r²SCAN relaxation and single point, in our DFT code, 3 runs (150 atoms): 157 to 455 s each on 8 vCPUs (AMD EPYC, Intel Xeon).", "HSE06 relaxation and single point, in our DFT code, 3 runs (150 atoms): 23 to 32 s each on one H100.", "the whole cell's rough r²SCAN force constants, by finite differences, in our DFT code, 4 runs (150 atoms): 140 to 163 s each on one H100."]}